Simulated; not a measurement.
{"property": "how strain changes a point defect's energies", "host": "zircon-type ZrSiO4", "formula": "ZrSiO4", "defect": "Al on a site of Si paired with P on a site of Si", "symbol": "Al_Si–P_Si", "method": "Plane-wave PAW DFT, in a supercell of 180 sites with one k-point away from Γ, Gaussian smearing of 0.01 eV and no symmetry, at 0 K and without vibrations, dispersion or spin–orbit coupling. Each charge starts from its own lowest site, structure and spin, which a search of many sites, rebonded shapes and random moves had found in r²SCAN and HSE06, without strain and with an older build. HSE06 relaxed the atoms to 0.005 eV/Å without strain, and to 0.01 at each strain of the series. DD-r²SCAN, r²SCAN and HSEsol each moved the atoms again, without strain. Each method has its own lattice and elastic constants, and its cutoff's middle is 510 eV in HSE06, 570 eV in DD-r²SCAN, 570 eV in r²SCAN and 570 eV in HSEsol. DD-r²SCAN is a dielectric-dependent global hybrid on r²SCAN, whose 25.7% of exact exchange is the inverse of r²SCAN's optical permittivity. Each relaxed cell was searched for lower electronic states, with an open shell's net spin held. A strained one starts from the unstrained structure and magnetic order, so another form may come lower under strain. Dipoles come from the stress less the perfect supercell's, averaged over the defect's own symmetry. Charged formation energies have Kumagai and Oba's correction, with r²SCAN's static permittivity and its slope in the strain. Their dipoles take the band edge's own slope, in place of the program's estimated offset.", "known_error": "Against measurements, and as a share of their mean size, HSE06 missed the volumes of 12 dopants in Si, Ge, GaAs and diamond by 20% on average, the pressure shifts of 16 levels in Si, Ge, GaAs and InP by 19%, and the traceless dipoles of 6 defects in Si and diamond by 26%, with every clear sign right. Most of those levels' shifts are largely the band's own. No other host was checked, and so no oxide or nitride.", "definitions": "Strain and stress are positive in tension. The conventional cell's a lies along x and its b in the plane of x and y, and tensors are listed as xx, yy, zz, yz, xz and xy. The elastic dipole is minus the formation energy's slope in the strain, with the atoms' chemical potentials fixed. The relaxation volume is that energy's slope in the pressure, where 1 Å³ is 6.24 meV/GPa. It's the crystal's change of volume at a fixed number of sites. An atom's listed neighbours are only its nearest, and may leave out bonds that are over about a tenth longer. A charged defect's values depend on where its electrons go, and have the Fermi level tied to the valence band's top unless they name the conduction band. Where a strain splits either edge, dipoles and slopes take its mean, while the series takes the highest valence state and the lowest conduction one. Under biaxial strain the crystal is a film on the named plane with a free face, and under uniaxial stress a bar along the named direction with free sides, both by linear elasticity. Slopes are for the printed orientation under each equivalent plane or direction. The series takes at each sign the one that lowers the energy most, as if the defect could turn. Each charge is oriented and turned by itself, so the difference of two charges' printed slopes needn't be a level's. The values hold only for the printed form and its copies under the host's symmetry. Any form on an unlike site or along an unlike bond wasn't strained, though it can lie close in energy and have slopes of the other sign.", "notes": ["At the charge -2: In the search this pair lay above its separated parts at every Fermi level, so it isn't bound, and would last only while they can't move.", "All the methods share a supercell and k-point that needn't have the host's symmetry. Where an unpaired electron has nearly equal orbitals to choose from, that can pick one or turn the dipole.", "r²SCAN has no value for the charge +1, since its spin was shared out differently."], "host_crystal": {"space_group": "I4_1/amd", "a_b_c_Å": {"HSE06": [6.616, 6.616, 5.966], "DD-r²SCAN": [6.585, 6.585, 5.952], "r²SCAN": [6.623, 6.623, 5.988], "HSEsol": [6.574, 6.574, 5.936]}, "volume_per_atom_Å3": {"HSE06": 10.88, "DD-r²SCAN": 10.75, "r²SCAN": 10.94, "HSEsol": 10.69}, "bulk_modulus_GPa": {"HSE06": 223, "DD-r²SCAN": 238, "r²SCAN": 223, "HSEsol": 236}, "elastic_constants_in_HSE06_GPa": {"C11": 415, "C12": 65, "C13": 156, "C33": 491, "C44": 111, "C66": 50}, "band_gap_eV": {"HSE06": 6.49, "DD-r²SCAN": 7.79, "r²SCAN": 5.24, "HSEsol": 6.54}, "gap_under_pressure_meV_per_GPa": {"HSE06": 27.5, "DD-r²SCAN": 26.8, "r²SCAN": 27.6, "HSEsol": 25.3}, "dipole_to_add_per_unit_charge_for_the_conduction_band_in_HSE06_eV": [6.3, 6.3, 5.6, 0.0, 0.0, 0.0]}, "states": [{"charge": 1, "net_spin_μB": 1, "structure_in_HSE06": {"point_group_within_0.04_Å": "m", "in_words": "One Al has 4 O at 1.70 to 1.81 Å, and lies 0.17 Å from a site of Si, which in the perfect crystal has 4 neighbours at a mean 1.62 Å. One P has 4 O at 1.53 to 1.54 Å, and lies on a site of Si, which in the perfect crystal has 4 neighbours at a mean 1.62 Å. The largest moments, in μB, are 0.79 on O.", "nearest_atoms_Å": ["Al 0.00 1.58 -0.72", "P 0.00 -1.58 0.72", "O 0.00 -0.41 1.72", "O 1.18 -1.56 -0.26", "O 0.00 -2.75 1.70", "O -1.18 -1.56 -0.27", "O 0.00 0.43 -1.98", "O -1.26 1.72 0.41", "O 1.27 1.72 0.41", "O 0.00 2.98 -1.87"]}, "Bader_charges_and_volumes_in_HSE06": "Al +2.56 e and 3.4 Å³; P +3.89 e and 2.7 Å³; the perfect host's O -1.53 e and 13.3 Å³; the perfect host's Si +3.30 e and 2.8 Å³; the perfect host's Zr +2.81 e and 9.5 Å³", "elastic_dipole_eV": {"HSE06": [1.3, 7.9, 6.8, 1.0, 0.0, 0.0], "DD-r²SCAN": [1.2, 8.8, 6.8, 1.1, 0.0, 0.0], "HSEsol": [1.2, 7.5, 6.5, 0.9, 0.0, 0.0]}, "relaxation_volume_Å3": {"HSE06": 3.6, "DD-r²SCAN": 3.6, "HSEsol": 3.3}, "relaxation_volume_with_the_Fermi_level_at_the_conduction_band_Å3": {"HSE06": 8.0, "DD-r²SCAN": 7.9, "HSEsol": 7.3}, "slopes_of_the_formation_energy": {"meV_per_%_of_biaxial_strain": {"(0 0 1)": {"HSE06": -48, "DD-r²SCAN": -58, "HSEsol": -47}}, "meV_per_%_of_strain_under_uniaxial_stress": {"[1 0 0]": {"HSE06": 12, "DD-r²SCAN": 12, "HSEsol": 11}, "[0 1 0]": {"HSE06": -57, "DD-r²SCAN": -67, "HSEsol": -55}}}}, {"charge": 0, "net_spin_μB": 0, "structure_in_HSE06": {"point_group_within_0.1_Å": "m", "in_words": "One Al has 4 O at 1.73 Å, and lies on a site of Si, which in the perfect crystal has 4 neighbours at a mean 1.62 Å. One P has 4 O at 1.53 to 1.54 Å, and lies on a site of Si, which in the perfect crystal has 4 neighbours at a mean 1.62 Å.", "nearest_atoms_Å": ["Al 0.00 1.65 -0.75", "P 0.00 -1.65 0.75", "O 1.18 -1.65 -0.23", "O -1.18 -1.65 -0.23", "O 0.00 -0.49 1.75", "O 0.00 -2.83 1.73", "O 0.00 0.37 -1.91", "O -1.26 1.66 0.44", "O 0.00 2.91 -1.93", "O 1.26 1.66 0.44"]}, "Bader_charges_and_volumes_in_HSE06": "Al +2.56 e and 3.4 Å³; P +3.89 e and 2.7 Å³", "elastic_dipole_eV": {"HSE06": [3.5, 3.5, 6.4, 0.1, 0.0, 0.0], "DD-r²SCAN": [3.5, 3.5, 6.3, 0.1, 0.0, 0.0], "r²SCAN": [3.4, 3.4, 6.1, 0.1, 0.0, 0.0], "HSEsol": [3.3, 3.3, 6.1, 0.1, 0.0, 0.0]}, "relaxation_volume_Å3": {"HSE06": 2.9, "DD-r²SCAN": 2.7, "r²SCAN": 2.9, "HSEsol": 2.7}, "slopes_of_the_formation_energy": {"meV_per_%_of_biaxial_strain": {"(0 0 1)": {"HSE06": -29, "DD-r²SCAN": -29, "r²SCAN": -29, "HSEsol": -28}}, "meV_per_%_of_strain_under_uniaxial_stress": {"[1 0 0], [0 1 0]": {"HSE06": -14, "DD-r²SCAN": -14, "r²SCAN": -14, "HSEsol": -13}}}}, {"charge": -2, "net_spin_μB": 0, "structure_in_HSE06": {"point_group_within_0.1_Å": "m", "in_words": "One P lies between the sites, with 3 O at 1.57 to 1.60 Å. One Al has 4 O at 1.77 to 1.79 Å and 1 P at 2.38 Å, and lies 0.15 Å from a site of Si, which in the perfect crystal has 4 neighbours at a mean 1.62 Å. A site of Si, which in the perfect crystal has 4 neighbours at a mean 1.62 Å, is empty, with 3 O at 1.59 to 1.60 Å and 1 O at 1.81 Å from its middle.", "nearest_atoms_Å": ["Al 0.00 1.78 0.82", "P 0.00 -0.39 -0.17", "O 0.00 -0.21 -1.73", "O -1.18 -1.29 0.43", "O 1.18 -1.29 0.43", "O 1.28 2.09 -0.36", "O -1.29 2.10 -0.35", "O -0.01 0.66 2.20", "O -0.01 3.13 1.99", "O 0.01 -2.68 -1.90"]}, "Bader_charges_and_volumes_in_HSE06": "P +2.34 e and 7.7 Å³; Al +2.55 e and 3.3 Å³", "elastic_dipole_eV": {"HSE06": [11.5, 13.7, 28.2, 0.4, 0.0, 0.0], "DD-r²SCAN": [11.4, 13.4, 29.0, 0.3, 0.0, 0.0], "r²SCAN": [11.0, 13.1, 27.8, 0.4, 0.0, 0.0], "HSEsol": [11.1, 12.9, 27.4, 0.3, 0.0, 0.0]}, "relaxation_volume_Å3": {"HSE06": 11.3, "DD-r²SCAN": 10.7, "r²SCAN": 11.0, "HSEsol": 10.4}, "relaxation_volume_with_the_Fermi_level_at_the_conduction_band_Å3": {"HSE06": 2.5, "DD-r²SCAN": 2.1, "r²SCAN": 2.2, "HSEsol": 2.3}, "slopes_of_the_formation_energy": {"meV_per_%_of_biaxial_strain": {"(0 0 1)": {"HSE06": -72, "DD-r²SCAN": -64, "r²SCAN": -62, "HSEsol": -67}}, "meV_per_%_of_strain_under_uniaxial_stress": {"[1 0 0]": {"HSE06": -23, "DD-r²SCAN": -20, "r²SCAN": -19, "HSEsol": -22}, "[0 1 0]": {"HSE06": -46, "DD-r²SCAN": -41, "r²SCAN": -41, "HSEsol": -41}}}}], "levels": [{"transition": "(+1/0)", "above_the_valence_band_eV": {"HSE06": 0.4, "DD-r²SCAN": 1.11, "HSEsol": 0.34}, "growth_of_its_distance_from_the_valence_band_meV_per_GPa": {"HSE06": -4, "DD-r²SCAN": -5, "HSEsol": -4}, "growth_of_its_distance_from_the_conduction_band_meV_per_GPa": {"HSE06": 32, "DD-r²SCAN": 32, "HSEsol": 29}}, {"transition": "(0/-2)", "above_the_valence_band_eV": {"HSE06": 5.87, "DD-r²SCAN": 6.73, "r²SCAN": 4.99, "HSEsol": 5.97}, "growth_of_its_distance_from_the_valence_band_meV_per_GPa": {"HSE06": 26, "DD-r²SCAN": 25, "r²SCAN": 26, "HSEsol": 24}, "growth_of_its_distance_from_the_conduction_band_meV_per_GPa": {"HSE06": 1, "DD-r²SCAN": 2, "r²SCAN": 2, "HSEsol": 1}}], "agreement_of_the_methods": "Each of the defect's volumes and slopes has 3 to 4 methods. Of the 16 that aren't close to zero, they agree on every sign, and their range is a median 10% of the largest size. They agree on the order of the charges' volumes.", "series_in_HSE06": {"hydrostatic_pressure": {"volume_change_%": [-1.5, 0.0, 1.5], "pressure_GPa": [3.49, 0.0, -3.21], "band_gap_eV": [6.585, 6.493, 6.4], "charge_+1": {"change_in_formation_energy_meV": [75, 0, -75], "the_same_at_the_conduction_band_meV": [167, 0, -168], "mean_distance_from_Al_to_its_4_nearest_O_Å": [1.722, 1.73, 1.737], "mean_distance_from_P_to_its_4_nearest_O_Å": [1.531, 1.534, 1.538]}, "charge_0": {"change_in_formation_energy_meV": [60, 0, -62], "mean_distance_from_Al_to_its_4_nearest_O_Å": [1.72, 1.728, 1.736], "mean_distance_from_P_to_its_4_nearest_O_Å": [1.53, 1.534, 1.538]}, "charge_-2": {"change_in_formation_energy_meV": [229, 0, -242], "mean_distance_from_P_to_its_3_nearest_O_Å": [1.585, 1.588, 1.592], "mean_distance_from_Al_to_its_4_nearest_O_Å": [1.767, 1.775, 1.784]}, "(+1/0)_above_the_valence_band_eV": [0.387, 0.402, 0.416], "(0/-2)_above_the_valence_band_eV": [5.955, 5.871, 5.781]}, "biaxial_strain_on_(0 0 1)": {"strain_%": [-2.0, -1.0, 0.0, 1.0, 2.0], "stress_GPa": [-8.5, -4.03, 0.0, 3.61, 6.8], "volume_change_per_unit_strain": 1.37, "band_gap_eV": [6.677, 6.583, 6.493, 6.401, 6.307], "rise_of_the_valence_top_beyond_its_mean_slope_meV": [0, 2, 0, 2, 7], "charge_+1": {"change_in_formation_energy_meV": [97, 50, 0, -44, -83], "the_same_at_the_conduction_band_meV": [281, 140, 0, -136, -270], "mean_distance_from_Al_to_its_4_nearest_O_Å": [1.722, 1.726, 1.73, 1.733, 1.735], "mean_distance_from_P_to_its_4_nearest_O_Å": [1.529, 1.532, 1.534, 1.536, 1.538]}, "charge_0": {"change_in_formation_energy_meV": [55, 28, 0, -30, -60], "mean_distance_from_Al_to_its_4_nearest_O_Å": [1.719, 1.724, 1.728, 1.732, 1.735], "mean_distance_from_P_to_its_4_nearest_O_Å": [1.529, 1.532, 1.534, 1.536, 1.538]}, "charge_-2": {"change_in_formation_energy_meV": [137, 67, 0, -82, -172], "mean_distance_from_P_to_its_3_nearest_O_Å": [1.583, 1.586, 1.588, 1.591, 1.592], "mean_distance_from_Al_to_its_4_nearest_O_Å": [1.766, 1.771, 1.775, 1.779, 1.782]}, "(+1/0)_above_the_valence_band_eV": [0.36, 0.38, 0.402, 0.417, 0.425], "(0/-2)_above_the_valence_band_eV": [5.912, 5.89, 5.871, 5.845, 5.815]}, "uniaxial_stress_along_[1 0 0]_unless_another_is_named": {"strain_%": [-1.0, 0.0, 1.0], "stress_GPa": [-3.79, 0.0, 3.49], "volume_change_per_unit_strain": 0.65, "band_gap_eV": [6.536, 6.493, 6.449], "charge_+1": {"direction": ["[1 0 0]", null, "[0 1 0]"], "change_in_formation_energy_meV": [-12, 0, -57], "the_same_at_the_conduction_band_meV": [31, 0, -101], "mean_distance_from_Al_to_its_4_nearest_O_Å": [1.728, 1.73, 1.732], "mean_distance_from_P_to_its_4_nearest_O_Å": [1.533, 1.534, 1.535]}, "charge_0": {"change_in_formation_energy_meV": [13, 0, -15], "mean_distance_from_Al_to_its_4_nearest_O_Å": [1.726, 1.728, 1.73], "mean_distance_from_P_to_its_4_nearest_O_Å": [1.533, 1.534, 1.535]}, "charge_-2": {"direction": ["[1 0 0]", null, "[0 1 0]"], "change_in_formation_energy_meV": [23, 0, -55], "mean_distance_from_P_to_its_3_nearest_O_Å": [1.587, 1.588, 1.589], "mean_distance_from_Al_to_its_4_nearest_O_Å": [1.773, 1.775, 1.777]}, "(+1/0)_above_the_valence_band_eV": [0.427, 0.402, 0.445], "(0/-2)_above_the_valence_band_eV": [5.876, 5.871, 5.851]}}, "run_times": ["HSE06 relaxation and search for lower states of the perfect supercell, in the DFT code (180 atoms): 40 s on one H100.", "HSE06 relaxation and search for lower states, in the DFT code, 3 runs (180 atoms): 38 to 42 s each on one H100.", "HSE06 relaxations and searches for lower states under strain of the perfect supercell, in the DFT code, 4 runs (180 atoms): 57 to 122 s each on one H200.", "HSE06 relaxations and searches for lower states under strain, in the DFT code, 3 runs (180 atoms): 237 to 245 s each on one H100.", "DD-r²SCAN relaxation and search for lower states of the perfect supercell, in the DFT code (180 atoms): 60 s on one H100.", "DD-r²SCAN relaxation and search for lower states, in the DFT code, 3 runs (180 atoms): 58 to 72 s each on one H100.", "r²SCAN relaxation and search for lower states of the perfect supercell, in the DFT code (180 atoms): 416 s on 8 vCPUs (AMD EPYC).", "r²SCAN relaxation and search for lower states, in the DFT code, 3 runs (180 atoms): 376 to 973 s each on 8 vCPUs (AMD EPYC 9755).", "HSEsol relaxation and search for lower states of the perfect supercell, in the DFT code (180 atoms): 60 s on one H100.", "HSEsol relaxation and search for lower states, in the DFT code, 3 runs (180 atoms): 51 to 53 s each on one H100."]}